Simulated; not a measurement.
{"formula": "Li4PaO5", "space_group": "I4/m", "property": "magnetic ground state among collinear orders", "method": {"name": "r²SCAN", "program": "dft", "known_error": "On oxides and halides that come out as metals without a U in our tests, it told rightly whether a magnet has a net moment or is an antiferromagnet in 25 of 44, and gave moments to 32 of 38 that have no magnetic order. Its competing phases and elements may have used any of our builds. Put on one zero, their energies agreed within 0.13 meV per atom in nine of ten, but about one magnetic run in fifty ended in another state."}, "notes": ["The moments are spins alone, and a site's is that within a sphere whose radius is about 0.4 of its atom's shortest bond.", "A label such as O1 counts that element's sites, in the structure's order.", "The values with spin–orbit coupling rest on a further run, with no atom moved and the spins started along c. All the others leave it out.", "Few compounds of Pa have been made, so a missing competing phase is likelier than usual.", "Without a U, r²SCAN can turn an insulating oxide or halide with moments into a metal.", "r²SCAN can give a metal moments that are too large, or that the real one lacks, and can choose the wrong order."], "caution": "Some of these results are doubtful; see the notes after them.", "values": {"magnetic_order": "ferromagnetic", "kind_of_order_is_decided_in_this_method": true, "net_moment_μB_per_formula_unit": 1.0, "magnetisation_T": 0.11, "site_moments_μB": {"Pa": 0.08, "O1": 0.09, "O2": 0.2}, "spin_polarisation_at_fermi_level_percent": -97, "with_spin_orbit": {"sizes_of_spin_moments_μB": {"O": 0.13}, "net_spin_moment_μB_per_formula_unit": 0.79}, "without_it_on_the_same_k_points": {"sizes_of_spin_moments_μB": {"O": {"from": 0.09, "to": 0.19}}, "net_spin_moment_μB_per_formula_unit": 1.0}, "list_of_orders": [{"order": "parallel spins", "energy_meV_per_magnetic_atom": 0}, {"order": "no moments", "energy_meV_per_magnetic_atom": 9.8}]}, "structure": {"cell": {"a": 6.767, "c": 4.472}, "sites": [["Li", "8h", 0.1827, 0.4182, 0], ["Pa", "2a", 0, 0, 0], ["O", "2b", 0, 0, 0.5], ["O", "8h", 0.0902, 0.7047, 0]], "relaxed_in": "r²SCAN", "starting_structure": "a guess, made by putting other elements into another crystal's structure, and relaxing or resizing it with learned potentials"}, "ground_state": {"method": "r²SCAN", "program": "dft", "energy_above_hull_meV_per_atom": 63}, "notes_on_the_results": {"notes": ["By their coarse meshes of k-points, the list's energies can be several meV off.", "The polarisation is averaged over about 0.1 eV, and is negative since it favours the minority spin.", "This is the lowest state found from seven collinear starts. The list's distances and energies, per magnetic atom, are from rougher runs with fewer k-points, on the structure relaxed from parallel spins. With the full k-points, and relaxed only where that promised a gain, the best other state lies 9.8 meV per magnetic atom higher. The atoms that count as magnetic here are 4/5 of the O.", "The majority spin has a gap of 3.92 eV, with the Fermi level within 0.05 eV of its lower edge."]}}